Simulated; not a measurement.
{"material": "P-3m1 Sc₂C(0001) on R-3m NaErS₂(10-14)", "family": "metals on semiconductors and insulators", "design": {"substrate": "NaErS2", "film": "Sc2C", "fit": 1}, "method": "One abrupt interface between two stoichiometric slabs in vacuum, at 0 K, with the film strained to the substrate. Each crystal was relaxed beforehand in r²SCAN+rVV10 in VASP. The learned potential PET-MAD ranked its faces and endings, and with D3 chose the arrangement, and but for a ferromagnet set the film's thinning and inner displacements and each slab's far face, which DFT holds as they are. r²SCAN+rVV10 in our DFT code (PAW, 480 eV, dipole correction) relaxed up to 6 Å on each side of the interface, and the same atoms of each slab alone, for up to three pairs of endings. The values are those of the pair with the highest work of separation less what its two cuts cost in the potential. Band edges are those of the unstrained bulk crystals in HSE06, plus any spin–orbit shift from r²SCAN in VASP, lined up by the atoms' potentials in each slab's middle, and followed to the interface along any field there.", "check_against_measurements": {"summary": "The barriers were compared with published measurements on 249 pairs, whatever face was measured and with a pair's two barriers related by its measured gap, and were 0.45 eV off for electrons and 0.53 for holes (root mean square), with the largest misses on wide gaps. Their differences between two substrates under one metal beat predicting none, though for electrons only narrowly without the gaps of over 5 eV, but those between two metals on one substrate didn't: they were 0.44 eV off against 0.38, though 70% of those measured at 0.2 eV or more had the right sign. The works were compared with those of 62 pairs, mostly from liquid drops on ceramics or glass and then raised by 28% (the median by which the solid metals' calculated surface energies exceed their liquids' measured surface tensions), and were 0.76 J/m² too high on average, most of all on nitrides, SiC and diamond, and their differences were worse than predicting none (1.04 against 0.54 J/m²). The dipole is unchecked. Where two metals' barriers were calculated to differ by 0.65 eV or more, the measured difference was typically a third of that, so a ranking of metals is the calculation's, and may not hold in real contacts. The 25 electron barriers that were calculated at 0.6 eV or less, with 1.5 eV or more for holes, were 0.5 eV too low on average. About a fifth of the library was added after this comparison: most of its magnets, ordered alloys and semimetals, every crystal of over 24 atoms, and those with Pr, Nd or a noble gas. Eleven electron barriers with those metals, seven of them Cr's, were then 0.77 eV off, or 0.43 without Cr on BN, which was 2.2 eV too low. Three more were stopped unfinished.", "properties": {"electron barrier": {"bar": "missed, with an error in a change of substrate of 0.63 eV, against a bar of 0.40 and 1.31 for predicting no change", "least_change_taken_as_resolved": "0.65 eV"}, "hole barrier": {"bar": "missed, with an error in a change of substrate of 0.80 eV, against a bar of 0.40 and 1.71 for predicting no change", "least_change_taken_as_resolved": "0.8 eV"}}, "failed": {"a barrier's change between two metals on one substrate": "an error of 0.44 eV, against a bar of 0.40 and 0.38 for predicting no change", "work of separation": "an error in a change of 1.04 J/m², against a bar of 0.45 and 0.54 for predicting no change"}}, "known_limit": "Against measurements of liquid metals on crystals with a gap, this method's works of separation did worse than predicting no change. They are those of ideal, clean faces, and can be many times the measured ones, above all on diamond, SiC and nitrides. Where our DFT code holds a lanthanide's 4f shell in the core, it uses pslibrary's PAW files with an added f projector. That projector was set by agreement with VASP, so a repeat in VASP isn't wholly independent.", "warnings": ["The 4f electrons of Er are held in the core, as for a trivalent atom.", "Nothing tests whether the two crystals would react, or whether this interface could be grown. Other faces, endings or oxygen contents can give very different values."], "caution": "Some of these results are doubtful; see the notes after them.", "substrate": {"formula": "NaErS2", "space_group": "R-3m", "lattice_lengths_A": [3.914, 3.914, 19.637], "face": "(10-14)", "cells_in_the_ending": 1, "outer_planes_before_relaxing": "NaErS₂, NaErS₂ at 2.9 Å", "hse06_gap_eV": 3.14, "spin_orbit_coupling_included": true, "bare_ionisation_energy_eV": 5.76, "bare_electron_affinity_eV": 2.62}, "film": {"formula": "Sc2C", "space_group": "P-3m1", "lattice_lengths_A": [3.322, 3.322, 5.645], "face": "(0001)", "cells_in_the_ending": 1, "outer_planes_before_relaxing": "Sc, C at 1.2 Å, Sc at 2.5 Å", "bare_work_function_eV": 4.3}, "fit": "10 cells of Sc₂C(0001) on 3 of NaErS₂(10-14), with [5-4-10] along [3-2-1-1], in 93.4 Å² and 174 atoms; the film is strained by +0.9% and −3.2% in the plane and +0.5% along its normal", "values": {"electron_barrier_eV": 0.21, "hole_barrier_eV": 2.93, "work_of_separation_J_per_m2": 1.22, "shortest_distance_across_A": 2.64, "interface_dipole_eV": 1.47}, "standard_errors": {"electron_barrier_eV": 0.2, "hole_barrier_eV": 0.2}, "definitions": {"electron_barrier_eV": "The substrate's conduction edge less the Fermi level.", "hole_barrier_eV": "The Fermi level less the substrate's valence edge.", "work_of_separation_J_per_m2": "The energy to part the interface into two relaxed slabs, with the film still strained.", "shortest_distance_across_A": "The shortest distance between an atom of the substrate and one of the film.", "interface_dipole_eV": "How far joining raises the film's levels against the substrate's, from where a common vacuum level puts them.", "standard_errors": "Rough allowances for tied endings, a field in a slab or charge in r²SCAN's bands. They aren't statistical, and leave out the method's own error."}, "search": ["the learned potential PET-MAD, with D3's dispersion, relaxed 32 placings, and has a work of separation of 1.55 J/m² for this one", "NaErS₂ ends, before relaxing and in one cell of its face, in NaErS₂, NaErS₂ at 2.9 Å", "Sc₂C ends, before relaxing and in one cell of its face, in Sc, C at 1.2 Å, Sc at 2.5 Å", "the potential has no spin, and was given Y in place of Er"], "other_endings": [], "bonding": "shortest distance across 2.64 Å (Sc–S, the film's atom first); contacts within 1.17 times their covalent radii and 0.7 Å of both atoms' shortest: Sc–S 15.0 per nm² at 2.64–3.17 Å, Sc–Er 6.4 per nm² at 3.25–3.49 Å, Sc–Na 6.4 per nm² at 3.26–3.60 Å", "structure": {"cell_A": [[3.914, 7.954, 0.0], [-7.828, 7.954, 0.0], [0.0, 0.0, 46.08]], "symbols": "S Na Er S S Na Er S S Na Er S S Na Er S S Na Er S S Na Er S S Na Er S S Na Er S S Na Er S S Na Er S S Na Er S S Na Er S S Na Er S S Na Er S S Na Er S S Na Er S S Na Er S S Na Er S S Na Er S S Na Er S S Na Er S Sc C Sc Sc C Sc Sc C Sc Sc C Sc Sc C Sc Sc C Sc Sc C Sc Sc C Sc Sc C Sc Sc C Sc Sc C Sc Sc C Sc Sc C Sc Sc C Sc Sc C Sc Sc C Sc Sc C Sc Sc C Sc Sc C Sc Sc C Sc Sc C Sc Sc C Sc Sc C Sc Sc C Sc Sc C Sc Sc C Sc Sc C Sc Sc C Sc Sc C Sc Sc C Sc", "substrate_atoms": 84, "positions_from_the_learned_potential_A": [[-5.87, 6.4, 6.56], [-3.91, 12.28, 6.69], [-3.91, 8.18, 6.86], [-1.96, 10.11, 6.77], [-3.91, 8.34, 9.5], [-5.87, 6.24, 9.49], [-1.96, 10.26, 9.5], [-3.91, 12.14, 9.59], [-1.96, 10.31, 12.27], [-3.91, 8.21, 12.35], [-3.91, 12.18, 12.35], [-5.87, 6.1, 12.43], [-3.91, 12.23, 15.06], [-1.96, 10.13, 15.14], [-5.87, 6.15, 15.14], [-3.91, 8.03, 15.22], [-5.87, 6.21, 17.85], [-3.91, 12.06, 17.93], [-3.91, 8.08, 17.93], [-1.96, 9.95, 18.01], [-3.91, 8.11, 20.71], [-5.86, 6.05, 20.63], [-1.97, 10.02, 20.72], [-3.91, 11.94, 20.78], [-2.03, 10.08, 23.77], [-3.88, 7.97, 23.35], [-3.92, 12.1, 23.45], [-5.73, 5.98, 24.02], [1.96, 6.4, 6.56], [0.0, 4.33, 6.69], [0.0, 0.22, 6.86], [-5.87, 10.11, 6.77], [0.0, 0.38, 9.5], [1.96, 6.24, 9.49], [-5.87, 10.26, 9.5], [-0.0, 4.18, 9.59], [-5.87, 10.31, 12.27], [0.0, 0.25, 12.35], [0.0, 4.23, 12.35], [1.96, 6.1, 12.43], [0.0, 4.28, 15.06], [-5.87, 10.13, 15.14], [1.96, 6.15, 15.14], [0.0, 0.07, 15.22], [1.96, 6.21, 17.85], [0.0, 4.1, 17.93], [0.0, 0.13, 17.93], [-5.87, 9.95, 18.01], [0.01, 0.16, 20.71], [1.96, 6.05, 20.61], [-5.86, 10.02, 20.73], [0.01, 3.98, 20.77], [-5.85, 10.04, 23.79], [-7.81, 7.96, 23.34], [0.05, 4.06, 23.41], [1.93, 6.04, 24.03], [-1.95, 6.4, 6.56], [-3.91, 4.33, 6.69], [0.0, 8.18, 6.86], [-1.96, 2.15, 6.77], [0.0, 8.34, 9.5], [-1.96, 6.24, 9.49], [-1.96, 2.31, 9.5], [-3.91, 4.18, 9.59], [-1.96, 2.35, 12.27], [0.0, 8.21, 12.35], [-3.91, 4.23, 12.35], [-1.96, 6.1, 12.43], [-3.91, 4.28, 15.06], [-1.96, 2.18, 15.14], [-1.96, 6.15, 15.14], [0.0, 8.03, 15.22], [-1.96, 6.21, 17.85], [-3.91, 4.1, 17.93], [0.0, 8.08, 17.93], [-1.96, 2.0, 18.01], [-0.01, 8.12, 20.72], [-1.95, 6.04, 20.61], [-1.95, 2.05, 20.73], [0.01, 11.92, 20.76], [-1.92, 2.09, 23.77], [-0.04, 7.92, 23.36], [-0.04, 11.95, 23.42], [-1.93, 5.75, 24.1], [2.23, 5.84, 39.52], [-4.28, 12.46, 38.34], [-3.76, 14.31, 37.06], [-4.58, 12.78, 34.09], [-3.27, 11.45, 32.85], [-2.74, 13.3, 31.61], [-3.57, 11.75, 28.72], [-2.27, 10.43, 27.44], [-1.8, 12.26, 26.22], [1.45, 9.02, 39.52], [2.76, 7.69, 38.34], [-0.63, 1.59, 37.06], [2.47, 8.0, 34.09], [-4.05, 14.63, 32.85], [-7.44, 8.53, 31.61], [-4.36, 14.97, 28.69], [-3.04, 13.62, 27.49], [-6.41, 7.42, 26.22], [-0.12, 3.45, 39.52], [-6.63, 10.07, 38.34], [1.72, 3.97, 37.06], [0.9, 2.44, 34.09], [-5.61, 9.06, 32.85], [-5.09, 10.91, 31.61], [-5.91, 9.32, 28.65], [-4.61, 8.05, 27.28], [-4.07, 9.98, 26.17], [-1.68, 9.82, 39.52], [-0.37, 8.48, 38.34], [0.16, 10.34, 37.06], [-0.66, 8.8, 34.09], [0.65, 7.47, 32.85], [1.17, 9.32, 31.61], [0.3, 7.82, 28.65], [1.63, 6.48, 27.49], [2.13, 8.27, 26.18], [-3.25, 4.25, 39.52], [-1.94, 2.91, 38.34], [-1.41, 4.77, 37.06], [-2.23, 3.23, 34.09], [-0.92, 1.9, 32.85], [-0.39, 3.75, 31.61], [-1.21, 2.2, 28.63], [0.07, 0.84, 27.31], [0.69, 2.67, 26.24], [-0.9, 6.63, 39.52], [0.41, 5.3, 38.34], [0.94, 7.15, 37.06], [0.12, 5.62, 34.09], [1.43, 4.29, 32.85], [1.96, 6.14, 31.61], [1.11, 4.59, 28.71], [-5.39, 11.18, 27.49], [-4.92, 13.07, 26.35], [-2.46, 13.0, 39.52], [-1.15, 11.66, 38.34], [-4.54, 5.56, 37.06], [-1.45, 11.98, 34.09], [-0.13, 10.65, 32.85], [-3.52, 4.55, 31.61], [-0.41, 10.99, 28.65], [0.89, 9.64, 27.37], [-2.44, 3.53, 26.18], [-4.03, 7.43, 39.52], [-2.72, 6.1, 38.34], [-2.19, 7.95, 37.06], [-3.01, 6.41, 34.09], [-1.7, 5.08, 32.85], [-1.17, 6.93, 31.61], [-1.97, 5.4, 28.63], [-0.65, 4.05, 27.38], [-0.13, 5.93, 26.19], [-7.16, 8.23, 39.52], [-5.85, 6.89, 38.34], [-5.32, 8.74, 37.06], [-6.14, 7.21, 34.09], [-4.83, 5.88, 32.85], [-4.31, 7.73, 31.61], [-5.1, 6.19, 28.65], [-3.81, 4.86, 27.37], [-3.29, 6.64, 26.19], [-4.81, 10.61, 39.52], [-3.5, 9.28, 38.34], [-2.97, 11.13, 37.06], [-3.79, 9.59, 34.09], [-2.48, 8.26, 32.85], [-1.96, 10.12, 31.61], [-2.81, 8.57, 28.62], [-1.49, 7.27, 27.34], [-0.98, 9.2, 26.2]], "relaxed_positions_A": [[-5.87, 6.4, 6.56], [-3.91, 12.28, 6.69], [-3.91, 8.18, 6.86], [-1.96, 10.11, 6.77], [-3.91, 8.34, 9.5], [-5.87, 6.24, 9.49], [-1.96, 10.26, 9.5], [-3.91, 12.14, 9.59], [-1.96, 10.31, 12.27], [-3.91, 8.21, 12.35], [-3.91, 12.18, 12.35], [-5.87, 6.1, 12.43], [-3.91, 12.23, 15.06], [-1.96, 10.13, 15.14], [-5.87, 6.15, 15.14], [-3.91, 8.03, 15.22], [-5.87, 6.21, 17.85], [-3.91, 12.06, 17.93], [-3.91, 8.08, 17.93], [-1.96, 9.95, 18.01], [-3.92, 8.11, 20.65], [-5.86, 6.02, 20.63], [-1.96, 10.0, 20.74], [-3.91, 11.88, 20.76], [-2.04, 10.09, 23.71], [-3.91, 7.98, 23.29], [-3.92, 12.06, 23.36], [-5.77, 5.91, 23.99], [1.96, 6.4, 6.56], [0.0, 4.33, 6.69], [0.0, 0.22, 6.86], [-5.87, 10.11, 6.77], [0.0, 0.38, 9.5], [1.96, 6.24, 9.49], [-5.87, 10.26, 9.5], [-0.0, 4.18, 9.59], [-5.87, 10.31, 12.27], [0.0, 0.25, 12.35], [0.0, 4.23, 12.35], [1.96, 6.1, 12.43], [0.0, 4.28, 15.06], [-5.87, 10.13, 15.14], [1.96, 6.15, 15.14], [0.0, 0.07, 15.22], [1.96, 6.21, 17.85], [0.0, 4.1, 17.93], [0.0, 0.13, 17.93], [-5.87, 9.95, 18.01], [0.01, 0.15, 20.65], [1.95, 6.02, 20.63], [-5.86, 10.0, 20.73], [-0.0, 3.91, 20.73], [-5.87, 10.09, 23.75], [-7.82, 8.0, 23.28], [0.01, 4.02, 23.32], [1.9, 5.95, 24.0], [-1.95, 6.4, 6.56], [-3.91, 4.33, 6.69], [0.0, 8.18, 6.86], [-1.96, 2.15, 6.77], [0.0, 8.34, 9.5], [-1.96, 6.24, 9.49], [-1.96, 2.31, 9.5], [-3.91, 4.18, 9.59], [-1.96, 2.35, 12.27], [0.0, 8.21, 12.35], [-3.91, 4.23, 12.35], [-1.96, 6.1, 12.43], [-3.91, 4.28, 15.06], [-1.96, 2.18, 15.14], [-1.96, 6.15, 15.14], [0.0, 8.03, 15.22], [-1.96, 6.21, 17.85], [-3.91, 4.1, 17.93], [0.0, 8.08, 17.93], [-1.96, 2.0, 18.01], [-0.01, 8.1, 20.65], [-1.96, 6.01, 20.6], [-1.96, 2.02, 20.73], [0.01, 11.87, 20.74], [-1.96, 2.11, 23.66], [-0.03, 7.92, 23.3], [-0.04, 11.93, 23.32], [-1.96, 5.69, 24.08], [1.96, 6.07, 39.58], [-4.56, 12.69, 38.39], [-4.03, 14.54, 37.12], [-4.85, 13.0, 34.15], [-3.54, 11.67, 32.91], [-3.02, 13.52, 31.67], [-3.54, 11.73, 28.69], [-2.25, 10.4, 27.4], [-1.77, 12.22, 26.19], [1.17, 9.25, 39.58], [2.49, 7.91, 38.39], [-0.9, 1.81, 37.12], [2.19, 8.23, 34.15], [-4.32, 14.85, 32.91], [-7.71, 8.75, 31.67], [-4.34, 14.94, 28.65], [-3.02, 13.6, 27.43], [-6.38, 7.41, 26.2], [-0.39, 3.68, 39.58], [-6.91, 10.3, 38.39], [1.45, 4.2, 37.12], [0.63, 2.66, 34.15], [-5.89, 9.29, 32.91], [-5.36, 11.14, 31.67], [-5.89, 9.31, 28.62], [-4.6, 8.03, 27.26], [-4.06, 9.96, 26.15], [-1.96, 10.04, 39.58], [-0.65, 8.71, 38.39], [-0.12, 10.56, 37.12], [-0.94, 9.03, 34.15], [0.37, 7.69, 32.91], [0.9, 9.55, 31.67], [0.32, 7.78, 28.62], [1.66, 6.43, 27.45], [2.11, 8.24, 26.17], [-3.52, 4.47, 39.58], [-2.21, 3.14, 38.39], [-1.69, 4.99, 37.12], [-2.5, 3.46, 34.15], [-1.19, 2.13, 32.91], [-0.67, 3.98, 31.67], [-1.2, 2.18, 28.62], [0.07, 0.83, 27.25], [0.69, 2.68, 26.23], [-1.18, 6.86, 39.58], [0.14, 5.53, 38.39], [0.66, 7.38, 37.12], [-0.16, 5.84, 34.15], [1.16, 4.51, 32.91], [1.68, 6.37, 31.67], [1.13, 4.57, 28.7], [-5.38, 11.18, 27.44], [-4.88, 13.05, 26.31], [-2.74, 13.22, 39.58], [-1.43, 11.89, 38.39], [-4.82, 5.79, 37.12], [-1.72, 12.21, 34.15], [-0.41, 10.88, 32.91], [-3.8, 4.78, 31.67], [-0.4, 10.95, 28.63], [0.89, 9.61, 27.34], [-2.41, 3.51, 26.14], [-4.31, 7.66, 39.58], [-2.99, 6.32, 38.39], [-2.47, 8.18, 37.12], [-3.29, 6.64, 34.15], [-1.98, 5.31, 32.91], [-1.45, 7.16, 31.67], [-1.98, 5.37, 28.63], [-0.65, 4.04, 27.41], [-0.12, 5.88, 26.17], [-7.44, 8.45, 39.58], [-6.13, 7.12, 38.39], [-5.6, 8.97, 37.12], [-6.42, 7.43, 34.15], [-5.11, 6.1, 32.91], [-4.58, 7.96, 31.67], [-5.09, 6.15, 28.64], [-3.8, 4.83, 27.37], [-3.26, 6.6, 26.19], [-5.09, 10.84, 39.58], [-3.78, 9.5, 38.39], [-3.25, 11.36, 37.12], [-4.07, 9.82, 34.15], [-2.76, 8.49, 32.91], [-2.23, 10.34, 31.67], [-2.79, 8.54, 28.6], [-1.47, 7.24, 27.33], [-0.96, 9.16, 26.17]], "largest_force_eV_per_A": 0.06}, "notes_on_the_results": {"warnings": ["The Fermi level has reached r²SCAN's own conduction band, whose carriers hold it back, so the barriers are less sure. The edges are read just behind the relaxed atoms.", "The interface has rearranged, moving an atom of Sc in Sc₂C by 1.9 Å. The work includes that, and another search could end elsewhere."]}, "run_times": ["structure search with the learned potential PET-MAD and D3 (174 atoms): 190 s on 16 vCPUs (AMD EPYC).", "r²SCAN+rVV10 potentials and edges of a bulk crystal in our DFT code (4 atoms): 5 s on 16 vCPUs (AMD EPYC).", "HSE06 band edges of a bulk crystal in our DFT code (4 atoms): 14 s on 16 vCPUs (AMD EPYC).", "r²SCAN+rVV10 relaxation of a slab in our DFT code, 3 runs (90 to 174 atoms): 380 to 5,577 s each on 16 vCPUs (AMD EPYC, Intel Xeon).", "r²SCAN+rVV10 relaxation of a slab in our DFT code (174 atoms): 4,865 s on 16 vCPUs (Intel Xeon).", "r²SCAN+rVV10 single point of a slab in our DFT code (174 atoms): 1,887 s on 60 vCPUs (AMD EPYC).", "r²SCAN+rVV10 relaxation of a slab in our DFT code (84 atoms): 113 s on 16 vCPUs (Intel Xeon).", "r²SCAN+rVV10 single point of a slab in our DFT code (84 atoms): 161 s on 16 vCPUs (AMD EPYC).", "r²SCAN+rVV10 single point of a slab in our DFT code (90 atoms): 303 s on 16 vCPUs (Intel Xeon)."]}